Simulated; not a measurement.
{"formula": "YPtAsO", "space_group": "P4/nmm", "property": "Bader charges", "method": {"name": "r²SCAN, with Bader's analysis of the density", "program": "our DFT code", "known_error": "In our tests on over 100 crystals, our DFT code's and VASP's mean charges of an element differed by 0.01 e in the median, and by about 0.3 e at most, in perchlorates, where our DFT code's match a calculation with all the electrons."}, "notes": ["A Bader charge is not an oxidation state: in a salt it's usually smaller, and in an alloy it also counts how the atoms share the space.", "Our own script averages the atoms' charges, and gives any maximum of the density on a bond between two like atoms of a non-metal or metalloid to those atoms.", "Electrons between the atoms, as in an electride, count as an atom's unless the density has a maximum there.", "The values leave out spin–orbit coupling."], "structure": {"origin_choice": 2, "cell": {"a": 4.128, "c": 7.922}, "sites": [["Y", "2c", 0.25, 0.25, 0.3744], ["Pt", "2a", 0.75, 0.25, 0], ["As", "2c", 0.25, 0.25, 0.824], ["O", "2b", 0.75, 0.25, 0.5]], "relaxed_in": "r²SCAN", "starting_structure": "a guess, made by putting other elements into a known structure and scaling its cell"}, "values": {"mean_charges_e": {"Y": 2.14, "Pt": -0.55, "As": -0.15, "O": -1.44}, "mean_basin_volumes_Å3": {"Y": 13.8, "Pt": 20.5, "As": 19.9, "O": 13.3}}, "ground_state": {"method": "r²SCAN", "program": "our DFT code", "energy_above_hull_meV_per_atom": 190, "magnetic_order": "none"}, "run_times": {"this_property": ["Our DFT code, r²SCAN single point with Bader charges (8 atoms, 648 k-points): 21 s on 4 vCPUs (AMD EPYC)."]}}